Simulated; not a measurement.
{"material": "C2/c Y₂SiO₅(11-1) on C2/c Al₂Ge₂O₇(100)", "family": "junctions of semiconductors and insulators", "design": {"substrate": "Al2Ge2O7", "film": "Y2SiO5", "fit": 1}, "method": "One abrupt interface between two stoichiometric slabs in vacuum, at 0 K, with the film strained to the substrate. Indices are on the axes of each space group's standard setting. Each crystal was relaxed beforehand in r²SCAN+rVV10 in VASP. The learned potential PET-MAD ranked its faces and endings, and with D3 chose the arrangement, and but for magnetic metals and some other magnets set the film's thinning and inner displacements and each slab's far face, which DFT holds as they are. r²SCAN+rVV10 in our DFT code (PAW, 480 eV, dipole correction) relaxed up to 6 Å on each side of the interface, and the same atoms of each slab alone, for up to three pairs of endings. The values are those of the pair with the highest work of separation less the cost of its two cuts, which is the potential's less what the bare slabs gain in DFT. Band edges are those of the unstrained bulk crystals in HSE06, plus any spin–orbit shift from r²SCAN in VASP, lined up by the atoms' potentials in each slab's middle, and followed to the interface along any field there.", "check_against_measurements": {"summary": "The valence offsets were compared with published measurements on 103 pairs, whatever face was measured, and the conduction offsets on 40, many of them derived from measured gaps. They were 0.91 and 0.93 eV off (root mean square). Half of the valence offsets were within 0.38 eV, but 19 missed by over 1 eV, and the worst by 3.9 eV. Sorted afterwards, those with a face that is said to be made neutral by a partly filled plane, or with a warning of a field, did no better than predicting no change, and those with a gap of over 6 eV were about 1.2 eV off. The work and the dipole are unchecked. About a fifth of the library was added after this comparison: most of its magnets, ordered alloys and semimetals, every crystal of over 24 atoms, and those with Pr, Nd or a noble gas.", "properties": {"valence offset": {"bar": "missed, with a mean error in a change of 0.92 eV, against a bar of 0.35 and 1.76 for predicting no change", "least_change_taken_as_resolved": "0.95 eV"}, "conduction offset": {"bar": "missed, with a mean error in a change of 0.70 eV, against a bar of 0.35 and 1.42 for predicting no change", "least_change_taken_as_resolved": "0.95 eV"}}}, "known_limit": "Our DFT code often warns that a k-mesh, which is shifted off Γ, lacks the crystal's symmetry. For 107 bulk crystals with that warning, the HSE06 gaps were within 0.1 eV of VASP's. Its effect on the slabs is untested.", "warnings": ["Only those faces of Y₂SiO₅ that have small cells were tried, so it may have one of lower energy.", "Nothing tests how far the two crystals would react in time, or whether this interface could be grown. Other faces, endings or oxygen contents can give very different values."], "caution": "Some of these results are doubtful; see the notes after them.", "substrate": {"formula": "Al2Ge2O7", "space_group": "C2/c", "lattice_lengths_A": [7.105, 7.725, 9.703], "face": "(100)", "cells_in_the_ending": 1, "outer_planes_before_relaxing": "O₄, Ge₂ at 0.3 Å, Al₂ at 0.8 Å, O₂ at 1.3 Å (the cut goes through a plane of Ge₄O₄, and leaves it partly filled, with Ge₂)", "on_the_relaxed_bare_face": "each element's outermost atom lies at a depth of 0.0 Å for O, 0.8 Å for Ge and 0.9 Å for Al", "hse06_gap_eV": 5.66, "r2scan_rvv10_gap_without_spin_orbit_coupling_eV": 4.42, "spin_orbit_coupling_included": true, "bare_ionisation_energy_eV": 9.52, "bare_electron_affinity_eV": 3.86}, "film": {"formula": "Y2SiO5", "space_group": "C2/c", "lattice_lengths_A": [14.412, 6.704, 10.377], "face": "(11-1)", "cells_in_the_ending": 1, "outer_planes_before_relaxing": "YO₂, YSiO₃ at 0.9 Å, Y₂O at 1.6 Å, O₂ at 2.1 Å (the cut goes through a plane of YO₃, and leaves it partly filled, with YO₂)", "on_the_relaxed_bare_face": "each element's outermost atom lies at a depth of 0.0 Å for O, 0.3 Å for Y and 1.0 Å for Si", "note": "The lattice lengths are the unstrained crystal's, and the bare levels the strained film's.", "hse06_gap_eV": 6.56, "r2scan_rvv10_gap_without_spin_orbit_coupling_eV": 5.42, "spin_orbit_coupling_included": true, "bare_ionisation_energy_eV": 6.88, "bare_electron_affinity_eV": 0.32}, "fit": "1 cell of Y₂SiO₅(11-1) on 1 of Al₂Ge₂O₇(100), with [1-10] along [010], in 75.0 Å² and 260 atoms; the film is strained by +1.7% and −2.9% in the plane and +0.9% along its normal", "values": {"valence_offset_eV": 0.8, "conduction_offset_eV": 1.7, "work_of_separation_J_per_m2": 1.35, "shortest_distance_across_A": 1.73, "interface_dipole_eV": -1.84, "alignment": "staggered (type II), with the lower conduction edge in Al₂Ge₂O₇ and the higher valence edge in Y₂SiO₅"}, "standard_errors": {}, "definitions": {"valence_offset_eV": "The film's valence edge less the substrate's.", "conduction_offset_eV": "The film's conduction edge less the substrate's.", "work_of_separation_J_per_m2": "The energy to part the interface into two relaxed slabs, with the film still strained.", "shortest_distance_across_A": "The shortest distance between an atom of the substrate and one of the film.", "interface_dipole_eV": "How far joining raises the film's levels against the substrate's, from where a common vacuum level puts them."}, "search": ["the learned potential PET-MAD, with D3's dispersion, relaxed 32 placings, and has a work of separation of 1.39 J/m² for this one", "Al₂Ge₂O₇ ends, before relaxing and in one cell of its face, in O₄, Ge₂ at 0.3 Å, Al₂ at 0.8 Å, O₂ at 1.3 Å (the cut goes through a plane of Ge₄O₄, and leaves it partly filled, with Ge₂)", "Y₂SiO₅ ends, before relaxing and in one cell of its face, in YO₂, YSiO₃ at 0.9 Å, Y₂O at 1.6 Å, O₂ at 2.1 Å (the cut goes through a plane of YO₃, and leaves it partly filled, with YO₂)"], "other_endings": [], "bonding": "shortest distance across 1.73 Å (O–Ge, the film's atom first); contacts within 1.17 times their covalent radii and 0.7 Å of both atoms' shortest: O–Ge 1.3 per nm² at 1.73 Å, O–Al 1.3 per nm² at 1.76 Å, Y–O 6.7 per nm² at 2.28–2.84 Å, Y–Ge 1.3 per nm² at 3.09 Å", "structure": {"cell_A": [[7.725, 0.0, 0.0], [0.0, 9.703, 0.0], [0.0, 0.0, 57.6]], "symbols": "O O O O Ge Ge Al Al O O O O O O Al Al O O O O Ge Ge Ge Ge O O O O Al Al O O O O O O Al Al O O O O Ge Ge Ge Ge O O O O Al Al O O O O O O Al Al O O O O Ge Ge Ge Ge O O O O Al Al O O O O O O Al Al O O O O Ge Ge Ge Ge O O O O Al Al O O O O O O Al Al O O O O Ge Ge Ge Ge O O O O Al Al O O O O O O Al Al Ge Ge O O O O O O Y O O Y O Si O Y Y O O O Si O O Si O O O Y Y O Si O Y O O Y O O O O Y O O Y O Si O Y Y O O O Si O O Si O O O Y Y O Si O Y O O Y O O O O Y O O Y O Si O Y Y O O O Si O O Si O O O Y Y O Si O Y O O Y O O O O Y O O Y O Si O Y Y O O O Si O O Si O O O Y Y O Si O Y O O Y O O", "substrate_atoms": 132, "positions_from_the_learned_potential_A": [[2.18, 5.78, 7.24], [5.54, 0.93, 7.24], [3.32, 2.94, 7.16], [4.4, 7.79, 7.16], [2.69, 4.3, 7.97], [5.03, 9.15, 7.97], [3.43, 6.71, 8.05], [4.3, 1.86, 8.05], [3.52, 0.3, 8.64], [4.2, 5.15, 8.64], [1.55, 3.77, 9.2], [6.17, 8.63, 9.2], [4.47, 2.22, 9.83], [3.25, 7.07, 9.83], [4.44, 5.52, 10.4], [3.29, 0.67, 10.4], [5.97, 4.43, 10.62], [1.76, 9.28, 10.62], [7.19, 1.77, 10.58], [0.53, 6.63, 10.57], [5.76, 8.46, 10.89], [1.96, 3.61, 10.89], [5.79, 2.7, 10.91], [1.93, 7.55, 10.91], [4.44, 9.45, 11.33], [3.29, 4.6, 11.33], [5.6, 6.72, 11.16], [2.13, 1.86, 11.16], [7.13, 5.58, 11.4], [0.59, 0.73, 11.4], [7.12, 9.03, 11.87], [0.61, 4.17, 11.87], [5.17, 2.53, 12.53], [2.56, 7.38, 12.53], [0.63, 0.86, 13.21], [7.1, 5.71, 13.21], [0.59, 4.33, 13.69], [7.13, 9.18, 13.69], [2.11, 3.19, 13.93], [5.62, 8.04, 13.93], [3.34, 0.56, 13.93], [4.39, 5.41, 13.93], [1.94, 7.21, 14.16], [5.78, 2.36, 14.16], [1.92, 1.46, 14.26], [5.8, 6.31, 14.26], [0.53, 8.11, 14.48], [7.2, 3.26, 14.48], [1.76, 5.48, 14.48], [5.97, 0.63, 14.48], [3.27, 4.34, 14.72], [4.45, 9.19, 14.72], [3.23, 7.82, 15.2], [4.49, 2.96, 15.2], [1.28, 1.29, 15.87], [6.44, 6.14, 15.87], [4.49, 9.32, 16.54], [3.23, 4.47, 16.54], [4.45, 3.09, 17.02], [3.27, 7.94, 17.02], [5.97, 1.95, 17.26], [1.76, 6.8, 17.26], [7.2, 9.02, 17.26], [0.53, 4.17, 17.26], [5.8, 5.97, 17.49], [1.92, 1.12, 17.49], [5.78, 0.22, 17.59], [1.94, 5.07, 17.59], [4.39, 6.88, 17.81], [3.34, 2.02, 17.81], [5.62, 4.24, 17.81], [2.11, 9.09, 17.81], [7.13, 3.1, 18.05], [0.59, 7.95, 18.05], [7.1, 6.58, 18.53], [0.63, 1.73, 18.53], [5.15, 0.05, 19.2], [2.58, 4.9, 19.2], [0.63, 8.08, 19.87], [7.1, 3.23, 19.87], [0.59, 1.85, 20.35], [7.13, 6.7, 20.35], [2.11, 0.71, 20.59], [5.62, 5.56, 20.59], [3.34, 7.78, 20.59], [4.39, 2.93, 20.59], [1.94, 4.74, 20.82], [5.78, 9.59, 20.82], [1.92, 8.68, 20.92], [5.8, 3.83, 20.92], [0.53, 5.64, 21.14], [7.2, 0.78, 21.14], [1.76, 3.0, 21.14], [5.97, 7.86, 21.14], [3.27, 1.86, 21.38], [4.45, 6.72, 21.38], [3.21, 5.33, 21.9], [4.47, 0.46, 21.83], [1.31, 8.52, 22.56], [6.44, 3.75, 22.55], [4.52, 6.84, 23.22], [3.3, 2.02, 23.18], [4.48, 0.6, 23.63], [3.27, 5.48, 23.71], [6.05, 9.18, 23.82], [1.8, 4.28, 24.17], [7.21, 6.36, 23.91], [0.65, 1.7, 23.86], [5.79, 3.54, 24.14], [1.95, 8.35, 24.18], [5.9, 7.44, 24.15], [2.07, 2.54, 24.3], [4.39, 4.42, 24.52], [3.4, 9.21, 24.45], [5.65, 1.78, 24.32], [2.12, 6.62, 24.52], [7.16, 0.71, 24.59], [0.59, 5.43, 24.9], [6.99, 3.95, 25.4], [0.65, 8.99, 25.26], [5.59, 7.42, 25.87], [2.91, 2.03, 25.77], [0.54, 6.04, 26.59], [7.15, 1.19, 26.36], [0.37, 9.52, 26.96], [7.13, 2.89, 26.91], [2.28, 2.17, 27.39], [6.77, 6.82, 27.04], [1.05, 3.38, 27.27], [7.31, 8.28, 27.9], [1.57, 0.65, 27.91], [5.74, 5.99, 28.12], [5.48, 0.3, 50.44], [2.75, 5.4, 50.24], [5.97, 2.35, 50.09], [1.96, 8.0, 49.36], [4.41, 7.59, 49.76], [3.33, 0.12, 49.58], [7.41, 4.06, 49.62], [3.05, 6.76, 49.44], [4.05, 2.42, 49.28], [6.2, 8.5, 48.94], [2.32, 3.8, 48.84], [1.56, 1.42, 48.78], [6.68, 1.58, 48.23], [7.06, 6.52, 48.33], [7.1, 4.89, 48.25], [3.07, 6.19, 47.87], [4.48, 9.63, 47.76], [0.4, 1.02, 47.7], [0.12, 9.13, 47.49], [0.73, 4.64, 47.33], [5.79, 4.33, 47.47], [5.0, 2.24, 46.86], [1.18, 7.1, 46.93], [3.24, 3.49, 46.76], [4.14, 9.03, 46.26], [0.62, 1.67, 46.23], [4.27, 5.51, 46.18], [2.56, 8.78, 46.08], [5.0, 7.68, 46.05], [1.48, 3.62, 45.46], [4.72, 0.53, 45.33], [2.32, 5.72, 45.2], [0.28, 7.61, 44.92], [5.54, 3.09, 44.77], [1.08, 0.05, 44.68], [5.3, 5.65, 44.11], [7.71, 4.55, 44.1], [6.02, 7.82, 44.02], [2.16, 1.95, 44.0], [6.14, 4.29, 43.84], [7.0, 0.12, 43.45], [1.33, 6.24, 43.31], [5.2, 1.37, 43.24], [4.42, 8.92, 42.89], [1.77, 8.77, 42.74], [2.24, 4.18, 42.56], [2.16, 2.56, 42.48], [5.86, 3.77, 42.31], [7.2, 7.15, 42.2], [3.18, 8.36, 42.02], [3.09, 6.73, 41.95], [3.56, 2.14, 41.76], [0.92, 2.0, 41.62], [0.13, 9.55, 41.27], [4.0, 4.67, 41.19], [6.06, 1.09, 41.05], [6.92, 6.63, 40.67], [3.18, 8.96, 40.51], [7.04, 3.09, 40.49], [5.35, 6.36, 40.41], [0.04, 5.27, 40.4], [4.26, 1.16, 39.83], [7.52, 7.82, 39.74], [5.06, 3.31, 39.58], [3.05, 5.18, 39.28], [0.59, 0.67, 39.12], [3.85, 7.33, 39.03], [0.35, 3.22, 38.47], [2.76, 2.12, 38.45], [1.07, 5.4, 38.38], [4.93, 9.23, 38.35], [1.19, 1.86, 38.2], [2.05, 7.4, 37.81], [4.1, 3.81, 37.67], [0.25, 8.65, 37.6], [7.19, 6.49, 37.24], [4.55, 6.35, 37.1], [5.02, 1.76, 36.92], [4.93, 0.13, 36.84], [0.91, 1.34, 36.67], [2.25, 4.72, 36.55], [5.95, 5.93, 36.38], [5.87, 4.31, 36.3], [6.34, 9.42, 36.12], [3.69, 9.28, 35.98], [2.9, 7.12, 35.62], [6.78, 2.25, 35.55], [1.11, 8.37, 35.41], [1.97, 4.21, 35.02], [5.96, 6.54, 34.87], [2.09, 0.67, 34.85], [0.4, 3.94, 34.76], [2.81, 2.84, 34.76], [7.03, 8.44, 34.19], [2.57, 5.4, 34.1], [0.11, 0.88, 33.94], [5.75, 2.71, 33.67], [3.38, 7.92, 33.5], [6.58, 4.88, 33.43], [3.09, 0.77, 32.77], [5.52, 9.43, 32.81], [3.82, 2.94, 32.63], [0.01, 6.81, 32.77], [3.97, 9.11, 32.56], [4.8, 4.94, 32.19], [6.91, 1.43, 32.02], [3.01, 6.19, 31.95], [2.2, 4.07, 31.59], [7.29, 3.72, 31.69], [0.05, 9.09, 31.31], [7.63, 7.46, 31.27], [3.67, 8.54, 31.05], [5.06, 2.42, 30.65], [0.91, 3.55, 30.76], [0.97, 1.92, 30.55], [1.3, 7.08, 30.5], [6.29, 6.93, 30.58], [5.78, 4.77, 30.02], [1.86, 9.39, 29.97], [3.75, 5.82, 29.8], [4.91, 1.96, 29.06], [0.5, 4.56, 29.56], [4.78, 7.91, 29.13], [3.45, 2.61, 28.59], [4.98, 0.4, 28.88], [1.95, 6.0, 28.63], [6.01, 2.92, 28.27], [2.72, 8.01, 28.44]], "relaxed_positions_A": [[2.18, 5.78, 7.24], [5.54, 0.93, 7.24], [3.32, 2.94, 7.16], [4.4, 7.79, 7.16], [2.69, 4.3, 7.97], [5.03, 9.15, 7.97], [3.43, 6.71, 8.05], [4.3, 1.86, 8.05], [3.52, 0.3, 8.64], [4.2, 5.15, 8.64], [1.55, 3.77, 9.2], [6.17, 8.63, 9.2], [4.47, 2.22, 9.83], [3.25, 7.07, 9.83], [4.44, 5.52, 10.4], [3.29, 0.67, 10.4], [5.97, 4.43, 10.62], [1.76, 9.28, 10.62], [7.19, 1.77, 10.58], [0.53, 6.63, 10.57], [5.76, 8.46, 10.89], [1.96, 3.61, 10.89], [5.79, 2.7, 10.91], [1.93, 7.55, 10.91], [4.44, 9.45, 11.33], [3.29, 4.6, 11.33], [5.6, 6.72, 11.16], [2.13, 1.86, 11.16], [7.13, 5.58, 11.4], [0.59, 0.73, 11.4], [7.12, 9.03, 11.87], [0.61, 4.17, 11.87], [5.17, 2.53, 12.53], [2.56, 7.38, 12.53], [0.63, 0.86, 13.21], [7.1, 5.71, 13.21], [0.59, 4.33, 13.69], [7.13, 9.18, 13.69], [2.11, 3.19, 13.93], [5.62, 8.04, 13.93], [3.34, 0.56, 13.93], [4.39, 5.41, 13.93], [1.94, 7.21, 14.16], [5.78, 2.36, 14.16], [1.92, 1.46, 14.26], [5.8, 6.31, 14.26], [0.53, 8.11, 14.48], [7.2, 3.26, 14.48], [1.76, 5.48, 14.48], [5.97, 0.63, 14.48], [3.27, 4.34, 14.72], [4.45, 9.19, 14.72], [3.23, 7.82, 15.2], [4.49, 2.96, 15.2], [1.28, 1.29, 15.87], [6.44, 6.14, 15.87], [4.49, 9.32, 16.54], [3.23, 4.47, 16.54], [4.45, 3.09, 17.02], [3.27, 7.94, 17.02], [5.97, 1.95, 17.26], [1.76, 6.8, 17.26], [7.2, 9.02, 17.26], [0.53, 4.17, 17.26], [5.8, 5.97, 17.49], [1.92, 1.12, 17.49], [5.78, 0.22, 17.59], [1.94, 5.07, 17.59], [4.39, 6.88, 17.81], [3.34, 2.02, 17.81], [5.62, 4.24, 17.81], [2.11, 9.09, 17.81], [7.13, 3.1, 18.05], [0.59, 7.95, 18.05], [7.1, 6.58, 18.53], [0.63, 1.73, 18.53], [5.15, 0.05, 19.2], [2.58, 4.9, 19.2], [0.63, 8.08, 19.87], [7.1, 3.23, 19.87], [0.59, 1.85, 20.35], [7.13, 6.7, 20.35], [2.11, 0.71, 20.59], [5.62, 5.56, 20.59], [3.34, 7.78, 20.59], [4.39, 2.93, 20.59], [1.94, 4.74, 20.82], [5.78, 9.59, 20.82], [1.92, 8.68, 20.92], [5.8, 3.83, 20.92], [0.53, 5.64, 21.14], [7.2, 0.78, 21.14], [1.76, 3.0, 21.14], [5.97, 7.86, 21.14], [3.27, 1.86, 21.38], [4.45, 6.72, 21.38], [3.21, 5.33, 21.89], [4.47, 0.46, 21.83], [1.31, 8.52, 22.55], [6.44, 3.74, 22.54], [4.53, 6.84, 23.2], [3.29, 2.01, 23.17], [4.48, 0.6, 23.63], [3.26, 5.48, 23.71], [6.06, 9.18, 23.81], [1.79, 4.29, 24.15], [7.22, 6.36, 23.88], [0.65, 1.7, 23.83], [5.79, 3.54, 24.14], [1.94, 8.35, 24.18], [5.91, 7.44, 24.14], [2.06, 2.54, 24.31], [4.38, 4.42, 24.51], [3.4, 9.2, 24.44], [5.65, 1.78, 24.31], [2.12, 6.63, 24.5], [7.17, 0.72, 24.59], [0.58, 5.43, 24.9], [6.99, 3.95, 25.39], [0.66, 9.0, 25.24], [5.59, 7.4, 25.86], [2.91, 2.03, 25.76], [0.54, 6.05, 26.57], [7.17, 1.19, 26.34], [0.39, 9.52, 26.96], [7.14, 2.9, 26.91], [2.28, 2.19, 27.39], [6.76, 6.82, 27.04], [1.07, 3.39, 27.21], [7.28, 8.3, 27.88], [1.58, 0.67, 27.92], [5.74, 5.98, 28.1], [5.48, 0.31, 50.44], [2.75, 5.41, 50.24], [5.97, 2.36, 50.09], [1.95, 8.0, 49.36], [4.41, 7.6, 49.75], [3.32, 0.13, 49.58], [7.41, 4.06, 49.61], [3.05, 6.77, 49.43], [4.05, 2.43, 49.27], [6.2, 8.51, 48.94], [2.31, 3.8, 48.84], [1.55, 1.43, 48.77], [6.68, 1.58, 48.23], [7.06, 6.53, 48.33], [7.1, 4.89, 48.25], [3.06, 6.2, 47.87], [4.48, 9.63, 47.76], [0.4, 1.02, 47.69], [0.12, 9.14, 47.48], [0.72, 4.65, 47.32], [5.79, 4.34, 47.46], [5.0, 2.25, 46.86], [1.17, 7.11, 46.93], [3.24, 3.5, 46.76], [4.13, 9.04, 46.26], [0.62, 1.68, 46.22], [4.27, 5.52, 46.18], [2.56, 8.79, 46.08], [4.99, 7.69, 46.04], [1.48, 3.62, 45.45], [4.71, 0.54, 45.33], [2.32, 5.72, 45.19], [0.27, 7.61, 44.92], [5.53, 3.1, 44.77], [1.07, 0.05, 44.67], [5.29, 5.65, 44.11], [7.71, 4.56, 44.09], [6.02, 7.83, 44.02], [2.15, 1.96, 43.99], [6.14, 4.29, 43.84], [6.99, 0.13, 43.45], [1.33, 6.24, 43.31], [5.2, 1.37, 43.24], [4.41, 8.92, 42.88], [1.77, 8.78, 42.74], [2.24, 4.19, 42.56], [2.15, 2.57, 42.48], [5.86, 3.78, 42.31], [7.19, 7.15, 42.19], [3.18, 8.36, 42.02], [3.09, 6.74, 41.94], [3.56, 2.15, 41.76], [0.91, 2.0, 41.62], [0.13, 9.56, 41.26], [4.0, 4.68, 41.19], [6.06, 1.1, 41.05], [6.92, 6.64, 40.66], [3.18, 8.97, 40.51], [7.04, 3.1, 40.49], [5.35, 6.37, 40.41], [0.04, 5.27, 40.4], [4.26, 1.17, 39.83], [7.52, 7.83, 39.74], [5.06, 3.32, 39.58], [3.05, 5.19, 39.28], [0.58, 0.67, 39.12], [3.85, 7.33, 39.03], [0.34, 3.23, 38.47], [2.75, 2.13, 38.45], [1.07, 5.4, 38.37], [4.93, 9.24, 38.35], [1.19, 1.87, 38.19], [2.04, 7.41, 37.81], [4.1, 3.82, 37.67], [0.25, 8.65, 37.6], [7.19, 6.5, 37.24], [4.54, 6.35, 37.1], [5.01, 1.76, 36.91], [4.93, 0.14, 36.84], [0.9, 1.35, 36.67], [2.24, 4.73, 36.55], [5.95, 5.94, 36.38], [5.86, 4.31, 36.3], [6.33, 9.43, 36.11], [3.69, 9.28, 35.98], [2.9, 7.13, 35.62], [6.77, 2.26, 35.54], [1.11, 8.38, 35.41], [1.96, 4.21, 35.02], [5.95, 6.54, 34.86], [2.08, 0.67, 34.84], [0.4, 3.94, 34.76], [2.81, 2.85, 34.75], [7.03, 8.45, 34.18], [2.57, 5.4, 34.09], [0.1, 0.89, 33.94], [5.74, 2.71, 33.65], [3.38, 7.94, 33.49], [6.58, 4.89, 33.44], [3.08, 0.78, 32.75], [5.52, 9.44, 32.79], [3.81, 2.95, 32.64], [-0.0, 6.82, 32.75], [3.96, 9.12, 32.55], [4.81, 4.95, 32.17], [6.9, 1.44, 32.03], [3.0, 6.2, 31.95], [2.2, 4.08, 31.56], [7.29, 3.73, 31.68], [0.05, 9.1, 31.29], [7.64, 7.46, 31.26], [3.67, 8.55, 31.04], [5.05, 2.42, 30.63], [0.91, 3.55, 30.75], [0.97, 1.92, 30.54], [1.31, 7.08, 30.5], [6.3, 6.94, 30.55], [5.77, 4.77, 30.04], [1.87, 9.41, 29.99], [3.76, 5.84, 29.8], [4.89, 1.97, 29.06], [0.49, 4.55, 29.53], [4.76, 7.9, 29.12], [3.45, 2.66, 28.57], [4.9, 0.41, 28.85], [1.96, 6.0, 28.64], [6.01, 2.91, 28.26], [2.69, 8.01, 28.42]], "largest_force_eV_per_A": 0.073}, "notes_on_the_results": {"warnings": ["Al₂Ge₂O₇'s bare levels, and so the dipole, are those of its partly filled plane, and may be far from a real surface's. So may the line-up, where the crystals hardly bond.", "Y₂SiO₅'s bare levels, and so the dipole, are those of its partly filled plane, and may be far from a real surface's. So may the line-up, where the crystals hardly bond.", "The joined cell has rearranged, moving an atom of Al in Al₂Ge₂O₇ by 1.3 Å and an atom of O in Y₂SiO₅ by 1.3 Å, and another search could end elsewhere.", "The crystals have begun to react or mix, and the values include that. These atoms have lost at least half of their shortest bonds to their own crystal, and are bonded to the other: 2 O of Al₂Ge₂O₇ (from Al to Y)."]}, "run_times": ["structure search with the learned potential PET-MAD and D3 (260 atoms): 788 s on 16 vCPUs (Intel Xeon).", "r²SCAN+rVV10 potentials and edges of a bulk crystal in our DFT code, 2 runs (22 to 32 atoms): 6 to 22 s each on 16 vCPUs (AMD EPYC, Intel Xeon).", "HSE06 band edges of a bulk crystal in our DFT code, 2 runs (22 to 32 atoms): 7 to 12 s each on 60 vCPUs (AMD EPYC).", "r²SCAN+rVV10 relaxation of a slab in our DFT code, 3 runs (128 to 260 atoms): 77 to 657 s each on 16 vCPUs (AMD EPYC).", "r²SCAN+rVV10 single point of a slab in our DFT code, 3 runs (128 to 260 atoms): 54 to 317 s each on 16 vCPUs (AMD EPYC)."]}